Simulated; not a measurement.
{"reaction": "Si(CH3)3(N(CH3)2) + Cl → Si(CH2)(CH3)2(N(CH3)2) + HCl", "what": "Abstraction in the gas: Cl takes H from C.", "about": "One reaction of two uncharged molecules in the gas. The first is a precursor for atomic layer or chemical vapour deposition, a fragment of one or the product of its earlier exchanges, and the other a co-reactant, etchant, by-product or radical that it may meet. Such reactions run where doses overlap, and are only analogues of those on a surface. The reaction was listed by rule, so the same pair may react faster in another way, and its molecules may never have been made. Each is taken as a monomer, though some, such as BH3 and many of Al's, dimerise. Formulas show which atoms are joined, and no multiple bonds.", "method": {"program": "PySCF 2.15.1, in Gaussian basis sets with density fitting. Elements beyond Kr have scalar-relativistic core potentials, and lighter ones no relativity.", "search": "The learned potential OrbMol-v2 searched each molecule's shapes, conformers and spins. It sought the path from random guesses with the bonds half made, and by drawing the free molecules together, and followed each saddle down on both sides. Isomers of one complex are taken to interconvert freely.", "structures": "The lowest few forms of each molecule and the lowest path's saddles were relaxed in ωB97X-D3(BJ), in def2-TZVP with def2-SVP on C and H. So were that path's intermediates, and the reactants' complex and the deepest one where the potential binds them by over 34 kJ/mol, in one whole spin. That functional also gave the harmonic vibrations (by finite differences), the dipoles, the Mayer bond orders and the Hirshfeld charges, whose free atoms are spherical, spin-restricted Hartree–Fock ones.", "energies": "Single points on those structures in def2-TZVPD, with no counterpoise correction. ωB97M-V is the main method, and each molecule has the spin that is lowest in it. Open shells are unrestricted, and so is a singlet saddle, pair's complex or molecule with a partly filled d shell, where ωB97X-D3(BJ) finds that lower. Those states were tested for stability only in that functional, from which the others start. The d⁰ molecules of Cr, Ru and Os were tested too, unless a doubt says otherwise, but are taken as open shells only where all four functionals prefer that by 8 kJ/mol or more, since exact exchange favours it. Other singlet molecules are restricted and untested. r²SCAN has no exact exchange, and usually puts barriers too low. Spin–orbit coupling is left out, but for the levels of free O, OH and halogen atoms, which are from separate first-order PBE0 runs in our DFT code.", "CCSD(T)": "On restricted Hartree–Fock orbitals with a frozen core, in def2-TZVPP, plus MP2's change on going to def2-QZVPP. It isn't extrapolated to a complete basis. Transition metals' outer s and p shells, and the d shells of Ga to Br and In to I, are correlated in these valence bases with no counterpoise correction, which overbinds their saddles and complexes (by up to 26 kJ/mol, or 39%, in a few tests in MP2).", "thermal_terms": "Ideal gases at 1 bar, of rigid rotors with unscaled harmonic vibrations, each in one conformer. The entropy of modes under about 100 cm⁻¹ is damped by Grimme's formula. All the methods share these terms.", "rates": "Transition-state theory from the free reactants over each saddle, with Eckart's tunnelling. That is in series with their meeting, as hard spheres 5 Å across, and with the products' parting, by detailed balance with such a meeting (or for a single product, with its falling apart at kT/h). They're forward rates, in the limit of high pressure, with any complex in a steady state. An error of 10 kJ/mol changes one eightfold at 300 °C. The shared entropies' error can be tenfold too, and isn't in the spread."}, "known_errors": ["Against measurements on small molecules, ωB97M-V missed three of our five marks. Its reaction enthalpies are off by 7 kJ/mol on average (8%) in 27 cases with no transition metal, which passed, and by 20 (24%) in 14 with one, which missed. Its 16 rates of abstraction are off threefold on average, which passed. Its 12 other rates are off twentyfold, and their changes between like cases by 106%, which missed. The worst are its only two of transition metals: Ti(NMe2)4 with NH3 is ten million times too slow, for no known reason, and Fe(CO)4 with H2, which changes spin, 20,000 times too fast. Its 20 activation energies are off by 7 kJ/mol (42%), which missed. In that order CCSD(T), which lacks that Ti case, is off by 6%, 16%, elevenfold, eightfold and 21%. Four more cases have no calculated rate. Nearly all the rates are of silanes and germanes, and none is of Mo, W, Ru, Rh or Ir, nor of an exchange between centres, a silylation, an addition to an oxo or a transfer of O.", "In 47 random cases with a rate, most of them small, a separate search from other random starts gave one over ten times higher in 1 (2%), by 300,000 times, and over ten times lower in 2.", "DFT refines only the potential's lowest saddle for a stage, unless that fails. "], "molecules": {"Si(CH3)3(N(CH3)2)": {"spin": "singlet", "reacting_bonds": ["C–H 1.10 Å, order 0.92"], "charges_e": ["C -0.24"], "dipole_D": 0.31, "symmetry_number": 1}, "Cl": {"spin": "doublet", "dipole_D": 0.0, "symmetry_number": 1}, "Si(CH2)(CH3)2(N(CH3)2)": {"spin": "doublet", "dipole_D": 0.34, "symmetry_number": 1}, "HCl": {"spin": "singlet", "reacting_bonds": ["Cl–H 1.28 Å, order 0.99"], "charges_e": ["Cl -0.13"], "dipole_D": 1.26, "symmetry_number": 1}}, "reaction_enthalpy_at_298_K_kJ_mol": {"ωB97M-V": -7.5, "PW6B95-D3(BJ)": -8.7, "PBE0-D3(BJ)": -12.8, "r²SCAN-D4": -24.8, "CCSD(T)": -6.5, "range": "18.3 kJ/mol, 152% of their mean size", "signs": "agree"}, "of_which_zero_point_kJ_mol": -17.8, "reaction_entropy_at_298_K_J_mol_K": 29.2, "ωB97M-V_reaction_free_energy_at_1_bar_kJ_mol": {"100 °C": -18.4, "200 °C": -21.3, "300 °C": -24.2, "400 °C": -27.1}, "paths": [{"whole_spin": "doublet", "tries": 224, "path": "The lowest found. A lower one may exist.", "stages": [{"saddle_between": "the reactants' complex and the products' complex, by descents on the potential, whose saddle is like this one", "imaginary_mode_cm-1": "973i", "enthalpy_over_the_free_reactants_at_298_K_kJ_mol": {"ωB97M-V": -19.6, "PW6B95-D3(BJ)": -34.8, "PBE0-D3(BJ)": -45.2, "r²SCAN-D4": -64.1, "range": "44.5 kJ/mol, 109% of their mean size", "signs": "agree"}, "of_which_zero_point_kJ_mol": -17.5, "entropy_at_298_K_J_mol_K": -122.0, "parting": ["C–H 1.40 Å, order 0.41"], "forming": ["Cl–H 1.47 Å, order 0.61"], "charge_on_the_first_reactants_atoms_e": 0.21, "spin_on_them": 0.67, "structure_Å": "C 0.00 0.00 0.00; H 0.58 -0.43 0.84; H -0.44 -0.85 -0.57; H 0.71 0.52 -0.66; N -1.01 0.91 0.50; C -1.95 0.28 1.40; H -2.50 -0.55 0.92; H -1.42 -0.14 2.28; H -2.68 1.01 1.78; Si -1.42 2.36 -0.36; C 0.11 3.15 -1.06; H 0.84 3.36 -0.27; H 0.59 2.54 -1.83; H -0.17 4.11 -1.53; C -2.37 3.52 0.74; H -3.35 3.12 1.03; H -2.55 4.46 0.20; H -1.80 3.75 1.66; C -2.54 1.90 -1.81; H -3.58 1.58 -1.61; H -2.73 3.18 -2.33; H -2.12 1.37 -2.67; Cl -2.99 4.49 -2.95"}], "lowest_complexes_found": [{"what": "the reactants' complex", "enthalpy_over_the_free_reactants_at_298_K_kJ_mol": {"ωB97M-V": -96.3, "PW6B95-D3(BJ)": -106.3, "PBE0-D3(BJ)": -108.9, "r²SCAN-D4": -124.2, "range": "27.9 kJ/mol, 26% of their mean size", "signs": "agree"}, "entropy_at_298_K_J_mol_K": -125.8, "parting": ["C–H 1.10 Å, order 0.92"], "forming": ["Cl–H 2.91 Å, order 0.00"], "other_bonds_between_the_two": ["N–Cl 2.40 Å, order 0.42"], "charge_on_the_first_reactants_atoms_e": 0.28, "spin_on_them": 0.48}]}], "rates": {"°C": [100, 200, 300, 400], "log10_rate_constant_cm3_per_molecule_and_s": {"ωB97M-V": [-10.2, -10.6, -10.8, -11.0], "PW6B95-D3(BJ)": [-9.4, -9.5, -9.7, -9.9], "PBE0-D3(BJ)": [-9.4, -9.3, -9.3, -9.4], "r²SCAN-D4": [-9.4, -9.3, -9.3, -9.3], "range": [0.8, 1.3, 1.5, 1.7]}, "ωB97M-V_log10_chance_per_collision": [-0.8, -1.3, -1.5, -1.7], "ωB97M-V_limited_at_300_°C_by": "a saddle", "ωB97M-V_tunnelling_factor_at_the_highest_saddle": [1.0, 1.0, 1.0, 1.0]}, "doubts": ["Some of these results are doubtful; see the notes after them."], "notes_on_the_results": {"doubts": ["Its highest saddle lies below the free reactants in electronic energy, where transition-state theory overstates the rate. No barrier was sought on the way into the complex before it."]}, "run_times": ["search over shapes, conformers and spins, with the learned potential OrbMol-v2, 3 runs (2 to 22 atoms): 10 to 75 s each on 4 vCPUs (AMD EPYC).", "ωB97X-D3(BJ) relaxations and vibrations, and single points in four functionals, in PySCF, 2 runs (21 to 22 atoms): 660 to 1,095 s each on 8 vCPUs (AMD EPYC).", "ωB97X-D3(BJ) relaxations and vibrations, and single points in four functionals, in PySCF, 2 runs (1 to 2 atoms): 4 to 8 s each on 4 vCPUs (AMD EPYC).", "search for a reaction's path, with the learned potential OrbMol-v2, 2 runs (23 atoms): 544 to 1,076 s each on 16 vCPUs (AMD EPYC, Intel Xeon).", "ωB97X-D3(BJ) saddle search and vibrations, and single points in four functionals, in PySCF (23 atoms): 2,649 s on 8 vCPUs (AMD EPYC).", "ωB97X-D3(BJ) relaxation of a complex, its vibrations, and single points in four functionals, in PySCF (23 atoms): 3,419 s on 8 vCPUs (Intel Xeon).", "CCSD(T) in a triple-zeta basis, and MP2 in that and a quadruple-zeta one, in PySCF, 2 runs (21 to 22 atoms): 2,165 to 10,765 s each on 32 vCPUs (AMD EPYC).", "CCSD(T) in a triple-zeta basis, and MP2 in that and a quadruple-zeta one, in PySCF, 2 runs (1 to 2 atoms): 4 s each on 4 vCPUs (AMD EPYC)."]}